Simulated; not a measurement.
{"reaction": "Mo(MeCp)(CO)(NO) + C6H5OH → MoH(OC6H5)(MeCp)(CO)(NO)", "site": "C6H5OH stands for a phenolic hydroxyl. The surface is an oxidised carbon mask, or a resist.", "fragment": "Mo(MeCp)(CO)(NO) is a fragment of the precursor Mo(MeCp)(CO)2(NO), and the cost of making it is left out.", "what": "Oxidative addition. It breaks H–O, and makes Mo–H and Mo–O.", "abbreviations": {"MeCp": "methylcyclopentadienyl, C6H7"}, "about": "In area-selective deposition, unwanted growth often starts at a few sites or flaws of the surface that should stay bare. This is one first reaction at such a site, of a precursor, a fragment of one, an inhibitor, a co-reactant or a by-product. The second reactant is a small molecule that stands for one site of a surface, and its other groups only cap the bonds that would go on into the solid. It's free in the gas, so it lacks the solid's stiffness, crowding and neighbouring sites, and a cap that bends round and binds can set a value or a trend. Each molecule is taken as a monomer, though some dimerise, as many of Al's do. The entropies and rates are those of two free molecules, so they don't give a chance of sticking to a surface. The reaction was listed by rule, so the same pair may react faster in another way, and its molecules may never have been made. A complex may be held by a cap, and needn't be the lowest. Formulas show which atoms were joined at the start, and no multiple bonds.", "method": {"program": "PySCF 2.15.1, in Gaussian basis sets with density fitting. Elements beyond Kr have scalar-relativistic core potentials, and lighter ones no relativity.", "search": "The learned potential OrbMol-v2 searched each molecule's shapes, conformers and spins. It sought the path from random guesses with the bonds half made, and by drawing the free molecules together, and followed each saddle down on both sides. Isomers of one complex are taken to interconvert freely.", "structures": "The lowest few forms of each molecule and the lowest path's saddles were relaxed in ωB97X-D3(BJ), in def2-TZVP with def2-SVP on C and H. So were that path's intermediates, and the reactants' complex and the deepest one where the potential binds them by over 34 kJ/mol, in one whole spin. That functional also gave the harmonic vibrations (by finite differences), the dipoles, the Mayer bond orders and the Hirshfeld charges, whose free atoms are spherical, spin-restricted Hartree–Fock ones.", "energies": "Single points on those structures in def2-TZVPD, with no counterpoise correction. ωB97M-V is the main method, and each molecule has the spin that is lowest in it. Open shells are unrestricted, and so is a singlet saddle, pair's complex or molecule with a partly filled d shell, where ωB97X-D3(BJ) finds that lower. Those states were tested for stability only in that functional, from which the others start. The d⁰ molecules of Cr, Ru and Os were tested too, unless a doubt says otherwise, but are taken as open shells only where all four functionals prefer that by 8 kJ/mol or more, since exact exchange favours it. Other singlet molecules are restricted and untested. r²SCAN has no exact exchange, and usually puts barriers too low. Spin–orbit coupling is left out, but for the levels of free O, OH and halogen atoms, which are from separate first-order PBE0 runs in our DFT code.", "thermal_terms": "Ideal gases at 1 bar, of rigid rotors with unscaled harmonic vibrations, each in one conformer. The entropy of modes under about 100 cm⁻¹ is damped by Grimme's formula. All the methods share these terms.", "rates": "Transition-state theory from the free reactants over each saddle, with Eckart's tunnelling. That is in series with their meeting, as hard spheres 5 Å across, and with the products' parting, by detailed balance with such a meeting (or for a single product, with its falling apart at kT/h). They're forward rates, in the limit of high pressure, with any complex in a steady state. An error of 10 kJ/mol changes one eightfold at 300 °C. The shared entropies' error can be tenfold too, and isn't in the spread."}, "known_errors": ["Against measurements on small molecules, ωB97M-V missed three of our five marks. Its reaction enthalpies are off by 7 kJ/mol on average (8%) in 27 cases with no transition metal, which passed, and by 20 (24%) in 14 with one, which missed. Its 16 rates of abstraction are off threefold on average, which passed. Its 12 other rates are off twentyfold, and their changes between like cases by 106%, which missed. The worst are its only two of transition metals: Ti(NMe2)4 with NH3 is ten million times too slow, for no known reason, and Fe(CO)4 with H2, which changes spin, 20,000 times too fast. Its 20 activation energies are off by 7 kJ/mol (42%), which missed. In that order CCSD(T), which lacks that Ti case, is off by 6%, 16%, elevenfold, eightfold and 21%. Four more cases have no calculated rate. Nearly all the rates are of silanes and germanes, and none is of Mo, W, Ru, Rh or Ir, nor of an exchange between centres, a silylation, an addition to an oxo or a transfer of O.", "In 47 random cases with a rate, most of them small, a separate search from other random starts gave one over ten times higher in 1 (2%), by 300,000 times, and over ten times lower in 2.", "DFT refines only the potential's lowest saddle for a stage, unless that fails. ", "No site's model was checked against a measurement on a surface. So a small difference between two sites may be chance."], "molecules": {"Mo(MeCp)(CO)(NO)": {"spin": "singlet", "other_spins_over_it_kJ_mol": {"triplet": {"ωB97M-V": 20.3, "PW6B95-D3(BJ)": 29.6, "PBE0-D3(BJ)": 20.4, "r²SCAN-D4": 22.7}}, "charges_e": ["Mo +0.43"], "dipole_D": 4.03, "symmetry_number": 1}, "C6H5OH": {"spin": "singlet", "reacting_bonds": ["H–O 0.96 Å, order 0.96"], "dipole_D": 1.35, "symmetry_number": 1}, "MoH(OC6H5)(MeCp)(CO)(NO)": {"spin": "singlet", "reacting_bonds": ["Mo–H 1.69 Å, order 0.77", "Mo–O 2.03 Å, order 0.69"], "charges_e": ["Mo +0.51"], "dipole_D": 4.55, "symmetry_number": 1}}, "the_parted_bond_in_the_product": "H–O 3.49 Å, order 0.00", "reaction_enthalpy_at_298_K_kJ_mol": {"ωB97M-V": -108.4, "PW6B95-D3(BJ)": -102.9, "PBE0-D3(BJ)": -104.4, "r²SCAN-D4": -123.5, "range": "20.6 kJ/mol, 19% of their mean size", "signs": "agree"}, "of_which_zero_point_kJ_mol": -4.1, "reaction_entropy_at_298_K_J_mol_K": -187.1, "ωB97M-V_reaction_free_energy_at_1_bar_kJ_mol": {"100 °C": -37.5, "200 °C": -17.2, "300 °C": 3.0, "400 °C": 23.3}, "paths": [{"whole_spin": "singlet", "tries": 312, "path": "The lowest found. A lower one may exist.", "stages": [{"saddle_between": "the reactants' complex and the product, by descents on the potential, whose saddle is like this one", "imaginary_mode_cm-1": "1349i", "enthalpy_over_the_free_reactants_at_298_K_kJ_mol": {"ωB97M-V": -11.7, "PW6B95-D3(BJ)": -14.6, "PBE0-D3(BJ)": -26.3, "r²SCAN-D4": -41.9, "range": "30.2 kJ/mol, 128% of their mean size", "signs": "agree"}, "of_which_zero_point_kJ_mol": -9.4, "entropy_at_298_K_J_mol_K": -189.6, "parting": ["H–O 1.36 Å, order 0.28"], "forming": ["Mo–H 1.76 Å, order 0.42", "Mo–O 2.14 Å, order 0.44"], "other_bonds_between_the_two": ["C–H 1.72 Å, order 0.21"], "charge_on_the_first_reactants_atoms_e": 0.15, "structure_Å": "Mo 0.00 0.00 0.00; C 2.16 -2.21 -1.49; H 2.30 -1.54 -2.35; H 3.06 -2.83 -1.37; H 1.30 -2.87 -1.71; C 1.91 -1.43 -0.23; C 1.15 -1.86 0.89; H 0.67 -2.84 1.00; C 1.14 -0.80 1.86; H 0.66 -0.83 2.83; C 1.89 0.28 1.32; H 2.07 1.24 1.81; C 2.36 -0.10 0.03; H 2.97 0.50 -0.64; C -1.71 -0.20 0.90; O -2.69 -0.33 1.50; N -0.28 1.73 -0.25; O -0.32 2.90 -0.30; O -0.68 -0.97 -1.78; H -1.49 -0.54 -0.77; C -0.60 -0.46 -3.05; C -1.28 -1.14 -4.07; H -1.87 -2.02 -3.81; C -1.18 -0.69 -5.39; H -1.71 -1.23 -6.18; C -0.41 0.43 -5.70; H -0.34 0.78 -6.74; C 0.26 1.10 -4.68; H 0.87 1.99 -4.91; C 0.17 0.67 -3.36; H 0.69 1.21 -2.56"}], "lowest_complexes_found": [{"what": "the reactants' complex", "enthalpy_over_the_free_reactants_at_298_K_kJ_mol": {"ωB97M-V": -108.5, "PW6B95-D3(BJ)": -105.2, "PBE0-D3(BJ)": -116.7, "r²SCAN-D4": -117.2, "range": "12.0 kJ/mol, 11% of their mean size", "signs": "agree"}, "entropy_at_298_K_J_mol_K": -192.3, "parting": ["H–O 0.97 Å, order 0.95"], "forming": ["Mo–H 3.89 Å, order 0.00", "Mo–O 4.01 Å, order 0.00"], "other_bonds_between_the_two": ["Mo–C 2.38 Å, order 0.52", "Mo–C 2.32 Å, order 0.56"], "charge_on_the_first_reactants_atoms_e": 0.04}]}], "rates": {"°C": [100, 200, 300, 400], "log10_rate_constant_cm3_per_molecule_and_s": {"ωB97M-V": [-14.8, -15.1, -15.3, -15.4], "PW6B95-D3(BJ)": [-14.4, -14.8, -15.0, -15.2], "PBE0-D3(BJ)": [-12.8, -13.5, -13.9, -14.2], "r²SCAN-D4": [-10.6, -11.8, -12.5, -13.0], "range": [4.2, 3.3, 2.8, 2.4]}, "ωB97M-V_log10_chance_per_collision": [-5.3, -5.6, -5.8, -5.9], "ωB97M-V_limited_at_300_°C_by": "a saddle", "ωB97M-V_tunnelling_factor_at_the_highest_saddle": [1.0, 1.0, 1.0, 1.0]}, "doubts": ["Some of these results are doubtful; see the notes after them."], "notes_on_the_results": {"doubts": ["Its highest saddle lies below the free reactants in electronic energy, where transition-state theory overstates the rate. No barrier was sought on the way into the complex before it.", "The product's values are for its lowest isomer, whose new ligands are 140° apart. The path may end in a higher isomer that has them side by side, and no way between the two was sought."]}, "run_times": ["search over shapes, conformers and spins, with the learned potential OrbMol-v2, 2 runs (13 to 18 atoms): 37 to 96 s each on 4 vCPUs (AMD EPYC, Intel Xeon).", "ωB97X-D3(BJ) relaxations and vibrations, and single points in four functionals, in PySCF, 3 runs (18 to 31 atoms): 7,595 to 25,529 s each on 16 vCPUs (AMD EPYC, Intel Xeon).", "ωB97X-D3(BJ) relaxations and vibrations, and single points in four functionals, in PySCF (13 atoms): 454 s on 4 vCPUs (Intel Xeon).", "search over shapes, conformers and spins, with the learned potential OrbMol-v2 (31 atoms): 162 s on 16 vCPUs (Intel Xeon).", "search for a reaction's path, with the learned potential OrbMol-v2, 3 runs (31 atoms): 1,108 to 2,218 s each on 16 vCPUs (AMD EPYC, Intel Xeon).", "ωB97X-D3(BJ) saddle search and vibrations, and single points in four functionals, in PySCF (31 atoms): 6,672 s on 16 vCPUs (Intel Xeon).", "ωB97X-D3(BJ) relaxation of a complex, its vibrations, and single points in four functionals, in PySCF (31 atoms): 7,649 s on 16 vCPUs (AMD EPYC)."]}